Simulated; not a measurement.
{"material": "F-43m BN(100) on Pbca HfO₂(010)", "family": "junctions of semiconductors and insulators", "design": {"substrate": "HfO2 Pbca", "film": "BN F-43m", "fit": 1}, "method": "One abrupt interface between two stoichiometric slabs in vacuum, at 0 K, with the film strained to the substrate. Each crystal was relaxed beforehand in r²SCAN+rVV10 in VASP. The learned potential PET-MAD ranked its faces and endings, and with D3 chose the arrangement, and but for a ferromagnet set the film's thinning and inner displacements and each slab's far face, which DFT holds as they are. r²SCAN+rVV10 in our DFT code (PAW, 480 eV, dipole correction) relaxed up to 6 Å on each side of the interface, and the same atoms of each slab alone, for up to three pairs of endings. The values are those of the pair with the highest work of separation less what its two cuts cost in the potential. Band edges are those of the unstrained bulk crystals in HSE06, plus any spin–orbit shift from r²SCAN in VASP, lined up by the atoms' potentials in each slab's middle, and followed to the interface along any field there.", "check_against_measurements": {"summary": "The valence offsets were compared with published measurements on 103 pairs, whatever face was measured, and the conduction offsets on 40, many of them derived from measured gaps. They were 0.91 and 0.93 eV off (root mean square). Half of the valence offsets were within 0.38 eV, but 19 missed by over 1 eV, and the worst by 3.9 eV. Sorted afterwards, those with a face that is said to be made neutral by a partly filled plane, or with a warning of a field, did no better than predicting no change, and those with a gap of over 6 eV were about 1.2 eV off. The work and the dipole are unchecked. About a fifth of the library was added after this comparison: most of its magnets, ordered alloys and semimetals, every crystal of over 24 atoms, and those with Pr, Nd or a noble gas.", "properties": {"valence offset": {"bar": "missed, with a mean error in a change of 0.92 eV, against a bar of 0.35 and 1.76 for predicting no change", "least_change_taken_as_resolved": "0.95 eV"}, "conduction offset": {"bar": "missed, with a mean error in a change of 0.70 eV, against a bar of 0.35 and 1.42 for predicting no change", "least_change_taken_as_resolved": "0.95 eV"}}}, "warnings": ["Nothing tests whether the two crystals would react, or whether this interface could be grown. Other faces, endings or oxygen contents can give very different values."], "caution": "Some of these results are doubtful; see the notes after them.", "substrate": {"formula": "HfO2", "space_group": "Pbca", "lattice_lengths_A": [5.037, 9.968, 5.214], "face": "(010)", "cells_in_the_ending": 1, "outer_planes_before_relaxing": "O₂, Hf₂ at 0.9 Å, O₂ at 1.8 Å, O₂ at 2.3 Å", "hse06_gap_eV": 6.01, "spin_orbit_coupling_included": true, "bare_ionisation_energy_eV": 8.65, "bare_electron_affinity_eV": 2.64}, "film": {"formula": "BN", "space_group": "F-43m", "lattice_lengths_A": [3.611, 3.611, 3.611], "face": "(100)", "cells_in_the_ending": 2, "outer_planes_before_relaxing": "N, B₂ at 0.9 Å, N₂ at 1.8 Å, B₂ at 2.7 Å", "hse06_gap_eV": 5.79, "spin_orbit_coupling_included": false, "bare_ionisation_energy_eV": 10.17, "bare_electron_affinity_eV": 4.38}, "fit": "4 cells of BN(100) on 1 of HfO₂(010), with [01-1] along [100], in 26.3 Å² and 112 atoms; the film is strained by +2.1% and −1.4% in the plane and −0.1% along its normal", "values": {"valence_offset_eV": 3.14, "conduction_offset_eV": 2.92, "work_of_separation_J_per_m2": 4.9, "shortest_distance_across_A": 1.55, "interface_dipole_eV": 4.66, "alignment": "staggered (type II), with the lower conduction edge in HfO₂ and the higher valence edge in BN"}, "standard_errors": {"valence_offset_eV": 0.06, "conduction_offset_eV": 0.06}, "definitions": {"valence_offset_eV": "The film's valence edge less the substrate's.", "conduction_offset_eV": "The film's conduction edge less the substrate's.", "work_of_separation_J_per_m2": "The energy to part the interface into two relaxed slabs, with the film still strained.", "shortest_distance_across_A": "The shortest distance between an atom of the substrate and one of the film.", "interface_dipole_eV": "How far joining raises the film's levels against the substrate's, from where a common vacuum level puts them.", "standard_errors": "Rough allowances for tied endings, a field in a slab or charge in r²SCAN's bands. They aren't statistical, and leave out the method's own error."}, "search": ["the learned potential PET-MAD, with D3's dispersion, relaxed 32 placings of 2 pairs of endings, and has a work of separation of 4.63 J/m² for this one", "HfO₂ ends, before relaxing and in one cell of its face, in O₂, Hf₂ at 0.9 Å, O₂ at 1.8 Å, O₂ at 2.3 Å", "BN(100) is made neutral by a partly filled outer plane, and ends, before relaxing and in 2 cells of its face, in N, B₂ at 0.9 Å, N₂ at 1.8 Å, B₂ at 2.7 Å"], "other_endings": ["in the same DFT with BN ending in B, N₂ at 0.9 Å, B₂ at 1.8 Å, N₂ at 2.7 Å, which ranks 1.32 J/m² behind: valence offset +1.96 eV, conduction offset +1.75 eV, dipole −0.35 eV and work of separation 3.49 J/m²"], "bonding": "shortest distance across 1.55 Å (B–O, the film's atom first); contacts within 1.17 times their covalent radii and 0.7 Å of both atoms' shortest: B–O 15.2 per nm² at 1.55–1.57 Å, N–Hf 7.6 per nm² at 1.98 Å", "structure": {"cell_A": [[5.037, 0.0, 0.0], [0.0, 5.214, 0.0], [0.0, 0.0, 48.0]], "symbols": "O O Hf Hf O O O O Hf Hf O O O O Hf Hf O O O O Hf Hf O O O O Hf Hf O O O O Hf Hf O O O O Hf Hf O O O O Hf Hf O O N B B N N B B N N B B N N B B N N B B N N B B N N B B N N B B N N B B N N B B N N B B N N B B N N B B N N B B N N B B N N B B N", "substrate_atoms": 48, "positions_from_the_learned_potential_A": [[4.57, 4.41, 6.92], [2.06, 3.42, 6.92], [3.69, 2.94, 7.93], [1.17, 4.88, 7.93], [2.49, 1.2, 8.73], [5.0, 1.41, 8.73], [2.56, 3.92, 9.35], [0.04, 3.9, 9.35], [1.27, 2.38, 10.18], [3.79, 0.23, 10.18], [0.63, 0.66, 11.13], [3.15, 1.95, 11.13], [3.17, 4.57, 11.94], [0.65, 3.25, 11.94], [3.81, 2.79, 12.88], [1.29, 5.03, 12.88], [5.02, 1.24, 13.8], [2.51, 1.36, 13.8], [0.01, 3.97, 14.26], [2.53, 3.85, 14.26], [1.23, 2.42, 15.18], [3.75, 0.18, 15.18], [1.86, 0.64, 16.11], [4.37, 1.96, 16.11], [4.37, 4.57, 16.93], [1.86, 3.25, 16.93], [3.75, 2.79, 17.87], [1.23, 5.03, 17.87], [2.53, 1.24, 18.78], [0.01, 1.36, 18.78], [2.51, 3.97, 19.25], [5.02, 3.85, 19.25], [1.29, 2.42, 20.16], [3.81, 0.18, 20.16], [0.6, 0.69, 21.18], [3.12, 1.92, 21.18], [3.16, 4.55, 21.92], [0.64, 3.28, 21.92], [3.85, 2.76, 22.85], [1.33, 5.06, 22.85], [0.02, 1.32, 23.93], [2.54, 1.29, 23.94], [0.08, 3.96, 24.21], [2.59, 3.86, 24.2], [1.36, 2.53, 25.17], [3.88, 0.08, 25.16], [2.6, 0.01, 26.8], [0.08, 2.66, 26.8], [2.62, 0.04, 41.08], [3.6, 0.04, 40.12], [4.15, 2.64, 40.12], [3.88, 1.34, 39.31], [1.36, 1.34, 39.31], [2.62, 3.93, 38.38], [2.62, 1.36, 38.38], [2.62, 0.04, 37.5], [2.62, 2.64, 37.5], [3.88, 0.04, 36.6], [3.88, 2.64, 36.6], [3.88, 1.34, 35.7], [1.36, 1.34, 35.7], [2.62, 3.95, 34.79], [2.62, 1.34, 34.79], [2.62, 0.04, 33.89], [2.62, 2.64, 33.89], [1.36, 2.64, 32.99], [3.88, 2.64, 32.99], [3.88, 1.34, 32.09], [1.36, 1.34, 32.09], [2.62, 3.95, 31.19], [2.62, 1.34, 31.19], [2.62, 0.03, 30.3], [2.62, 2.65, 30.3], [1.36, 2.64, 29.4], [3.88, 2.65, 29.39], [3.88, 1.34, 28.52], [1.36, 1.34, 28.52], [2.62, 3.89, 27.58], [2.62, 1.36, 27.6], [2.62, 2.59, 26.72], [0.1, 2.64, 41.08], [1.08, 2.64, 40.12], [1.63, 0.04, 40.12], [1.36, 3.95, 39.31], [3.88, 3.95, 39.31], [0.1, 1.32, 38.38], [0.1, 3.97, 38.38], [0.1, 2.64, 37.5], [0.1, 0.04, 37.5], [1.36, 2.64, 36.6], [1.36, 0.04, 36.6], [1.36, 3.95, 35.7], [3.88, 3.95, 35.7], [0.1, 1.34, 34.79], [0.1, 3.95, 34.79], [0.1, 2.64, 33.89], [0.1, 0.04, 33.89], [3.88, 0.04, 32.99], [1.36, 0.04, 32.99], [1.36, 3.95, 32.09], [3.88, 3.95, 32.09], [0.1, 1.34, 31.19], [0.1, 3.95, 31.19], [0.1, 2.64, 30.3], [0.1, 0.03, 30.3], [3.88, 0.03, 29.4], [1.36, 0.03, 29.39], [1.36, 3.94, 28.5], [3.88, 3.95, 28.5], [0.1, 1.32, 27.6], [0.11, 4.0, 27.57], [0.11, 0.09, 26.71]], "relaxed_positions_A": [[4.57, 4.41, 6.92], [2.06, 3.42, 6.92], [3.69, 2.94, 7.93], [1.17, 4.88, 7.93], [2.49, 1.2, 8.73], [5.0, 1.41, 8.73], [2.56, 3.92, 9.35], [0.04, 3.9, 9.35], [1.27, 2.38, 10.18], [3.79, 0.23, 10.18], [0.63, 0.66, 11.13], [3.15, 1.95, 11.13], [3.17, 4.57, 11.94], [0.65, 3.25, 11.94], [3.81, 2.79, 12.88], [1.29, 5.03, 12.88], [5.02, 1.24, 13.8], [2.51, 1.36, 13.8], [0.01, 3.97, 14.26], [2.53, 3.85, 14.26], [1.23, 2.42, 15.18], [3.75, 0.18, 15.18], [1.86, 0.64, 16.11], [4.37, 1.96, 16.11], [4.37, 4.57, 16.93], [1.86, 3.25, 16.93], [3.75, 2.79, 17.87], [1.23, 5.03, 17.87], [2.53, 1.24, 18.78], [0.01, 1.36, 18.78], [2.51, 3.97, 19.25], [5.02, 3.85, 19.25], [1.29, 2.42, 20.16], [3.81, 0.18, 20.16], [0.64, 0.66, 21.13], [3.16, 1.94, 21.13], [3.18, 4.56, 21.9], [0.66, 3.26, 21.9], [3.84, 2.76, 22.86], [1.32, 5.06, 22.86], [0.02, 1.31, 23.88], [2.54, 1.29, 23.89], [0.06, 3.95, 24.19], [2.57, 3.86, 24.18], [1.36, 2.53, 25.17], [3.88, 0.08, 25.16], [2.59, 0.03, 26.76], [0.07, 2.68, 26.77], [2.61, 0.05, 41.07], [3.6, 0.05, 40.11], [4.14, 2.66, 40.11], [3.87, 1.35, 39.3], [1.35, 1.35, 39.3], [2.62, 3.94, 38.37], [2.61, 1.37, 38.37], [2.61, 0.05, 37.49], [2.61, 2.66, 37.49], [3.87, 0.05, 36.59], [3.87, 2.66, 36.59], [3.87, 1.35, 35.69], [1.36, 1.35, 35.69], [2.62, 3.96, 34.78], [2.62, 1.35, 34.78], [2.61, 0.05, 33.88], [2.61, 2.66, 33.88], [1.36, 2.66, 32.98], [3.87, 2.66, 32.98], [3.87, 1.35, 32.08], [1.36, 1.35, 32.08], [2.62, 3.96, 31.18], [2.62, 1.35, 31.18], [2.62, 0.05, 30.28], [2.62, 2.66, 30.28], [1.35, 2.66, 29.38], [3.88, 2.66, 29.38], [3.87, 1.35, 28.49], [1.35, 1.35, 28.49], [2.62, 3.91, 27.56], [2.61, 1.37, 27.59], [2.61, 2.6, 26.69], [0.09, 2.66, 41.07], [1.08, 2.66, 40.11], [1.63, 0.05, 40.11], [1.36, 3.96, 39.3], [3.87, 3.96, 39.3], [0.1, 1.33, 38.37], [0.1, 3.98, 38.37], [0.1, 2.65, 37.49], [0.1, 0.05, 37.49], [1.36, 2.66, 36.59], [1.36, 0.05, 36.59], [1.36, 3.96, 35.69], [3.87, 3.96, 35.69], [0.1, 1.35, 34.78], [0.1, 3.96, 34.78], [0.1, 2.66, 33.88], [0.1, 0.05, 33.88], [3.87, 0.05, 32.98], [1.36, 0.05, 32.98], [1.36, 3.96, 32.08], [3.87, 3.96, 32.08], [0.1, 1.35, 31.18], [0.1, 3.96, 31.18], [0.09, 2.66, 30.28], [0.1, 0.05, 30.28], [3.87, 0.05, 29.38], [1.36, 0.05, 29.38], [1.36, 3.96, 28.47], [3.88, 3.96, 28.47], [0.09, 1.34, 27.59], [0.1, 4.01, 27.56], [0.1, 0.11, 26.68]], "largest_force_eV_per_A": 0.11}, "notes_on_the_results": {"known_limit": "The crystals have begun to react or mix, which the values include, where atoms have lost at least half of their shortest bonds to their own crystal and are bonded to the other: 2 O of HfO₂ (from Hf to B). Where a line on other endings gives only their values, their warnings weren't printed. Such an ending may have a field, charge in its bands, next to no gap or rearranged atoms, as about half of those in a test of junctions did. Our DFT code often warns that a k-mesh, which is shifted off Γ, lacks the crystal's symmetry. For 107 bulk crystals with that warning, the HSE06 gaps were within 0.1 eV of VASP's. Its effect on the slabs is untested.", "warnings": ["The slab of BN carries a field, by which its levels are put 0.39 eV higher at the interface than in its middle. The values are less sure for that.", "Alone, the slab of BN has states deep in its gap, as a face that isn't fully reconstructed does. Its bare levels, the dipole and the work may therefore be far from a real surface's.", "The interface has rearranged, moving an atom of O in HfO₂ by 1.2 Å. The work includes that, and another search could end elsewhere."]}, "run_times": ["structure search with the learned potential PET-MAD and D3 (112 atoms): 337 s on 16 vCPUs (AMD EPYC).", "r²SCAN+rVV10 potentials and edges of a bulk crystal in our DFT code, 2 runs (2 to 24 atoms): 5 to 12 s each on 16 vCPUs (AMD EPYC, Intel Xeon).", "HSE06 band edges of a bulk crystal in our DFT code (24 atoms): 25 s on 60 vCPUs (AMD EPYC).", "HSE06 band edges of a bulk crystal in our DFT code (2 atoms): 6 s on 16 vCPUs (AMD EPYC).", "r²SCAN+rVV10 relaxation of a slab in our DFT code, 5 runs (48 to 112 atoms): 49 to 609 s each on 16 vCPUs (AMD EPYC, Intel Xeon).", "r²SCAN+rVV10 single point of a slab in our DFT code, 5 runs (48 to 112 atoms): 11 to 106 s each on 16 vCPUs (AMD EPYC, Intel Xeon)."]}